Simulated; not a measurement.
{"series": "Diffusion of Si along grain boundaries of Cu (fcc)", "what_changes": "the boundary", "about": "These values are gathered from the members' own records, and the series may have further members that aren't given here. A pair of members is compared in the methods that have both. The methods disagree on it if two put it in opposite orders, each by more than any stated margin, and it's otherwise too close to tell if one is within that margin. Signs are counted likewise. A percentage is null where the mean size is within the margin. Agreement between methods doesn't show that they're right.", "quantities": [{"quantity": "activation energy in the easiest direction, in eV", "methods_and_checks": ["r²SCAN forms and saddles in the DFT code, from a learned potential's search, with the other methods as single points on those structures, scaled to their own lattices. They're at 0 K, with one defect in a small periodic cell. Each activation energy counts from the lowest state in its own cell, so a boundary that binds the mover can have a higher one than the crystal and still carry more. H, B, C, N and O were made to travel only as interstitials. This sort missed its lab check, of activation energies in metals. Differences between guests in one metal were off by 0.41 eV, or 148% of their measured size. Differences between metals' self-diffusion were off by 0.50 eV, or 54% of their measured size. Most guests' measurements are of the triple product, which includes segregation, and were compared with the route's top over the guest in the perfect crystal. The median of three of our higher-energy boundaries stood for a polycrystal. Each was taken in its easiest direction, though a real polycrystal needs the harder ones too."], "members": [{"member": "Σ3 (111)[1-10] symmetric tilt boundary", "r²SCAN": 1.79, "PBEsol": 1.88, "RPBE": 1.53}, {"member": "Σ11 (113)[1-10] symmetric tilt boundary", "r²SCAN": 1.31, "PBEsol": 1.4, "RPBE": 1.15}, {"member": "Σ3 (112)[1-10] symmetric tilt boundary", "r²SCAN": 1.28, "PBEsol": 1.34, "RPBE": 1.12}, {"member": "Σ9 (114)[1-10] symmetric tilt boundary", "r²SCAN": 1.35, "PBEsol": 1.43, "RPBE": 1.14}, {"member": "Σ9 (111)/(-1-15)[1-10] asymmetric tilt boundary", "r²SCAN": 1.24, "PBEsol": 1.26, "RPBE": 1.02}, {"member": "Σ27 (115)[1-10] symmetric tilt boundary", "r²SCAN": 1.31, "PBEsol": 1.4, "RPBE": 1.13}, {"member": "Σ11 (332)[1-10] symmetric tilt boundary", "r²SCAN": 1.03, "PBEsol": 1.05, "RPBE": 0.86}, {"member": "Σ5 (001) twist boundary", "note": "For Si in place of Cu, with one Cu vacancy, at the boundary: at its highest point in either direction the two sides have sheared by 0.4 Å, which one defect couldn't do to a wide boundary, so that barrier may depend on the cell's width. For Si as an interstitial, or on a site beside an interstitial Cu atom, at the boundary: its highest hop along [310] moves 5 atoms at once, by 9.6 Å in all, in a cell only 8.0 Å wide, so its barrier may depend on that width.", "r²SCAN": 0.86, "PBEsol": 0.9, "RPBE": 0.75}, {"member": "Σ13 (320)[001] symmetric tilt boundary", "r²SCAN": 0.88, "PBEsol": 0.86, "RPBE": 0.74}, {"member": "Σ9 (221)[1-10] symmetric tilt boundary", "r²SCAN": 1.13, "PBEsol": 1.13, "RPBE": 0.94}, {"member": "Σ19 (331)[1-10] symmetric tilt boundary", "r²SCAN": 0.96, "PBEsol": 0.96, "RPBE": 0.76}, {"member": "Σ13 (431)[-111] symmetric tilt boundary", "r²SCAN": 1.26, "PBEsol": 1.35, "RPBE": 1.11}, {"member": "Σ13 (510)[001] symmetric tilt boundary", "r²SCAN": 0.52, "PBEsol": 0.5, "RPBE": 0.44}, {"member": "Σ7 (321)[-111] symmetric tilt boundary", "r²SCAN": 1.31, "PBEsol": 1.34, "RPBE": 1.17}, {"member": "Σ5 (310)[001] symmetric tilt boundary", "r²SCAN": 0.68, "PBEsol": 0.65, "RPBE": 0.57}, {"member": "Σ17 (410)[001] symmetric tilt boundary", "r²SCAN": 0.55, "PBEsol": 0.52, "RPBE": 0.46}, {"member": "Σ5 (210)[001] symmetric tilt boundary", "r²SCAN": 0.87, "PBEsol": 0.84, "RPBE": 0.74}], "agreement": {"margin": 0.05, "all methods": {"on_each_member's_sign": {"agree": 17, "disagree": 0}, "on_each_pair's_order": {"agree": 112, "disagree": 0, "too_close_to_tell": 24}}, "PBEsol against r²SCAN": {"on_each_member's_sign": {"agree": 17, "disagree": 0}, "on_each_pair's_order": {"agree": 117, "disagree": 0, "too_close_to_tell": 19}, "mean_difference": 0.0282, "mean_absolute_difference_as_percent_of_the_mean_size": 4.0, "mean_absolute_difference_in_changes_between_members_as_percent_of_their_mean_size": 14.6}, "RPBE against r²SCAN": {"on_each_member's_sign": {"agree": 17, "disagree": 0}, "on_each_pair's_order": {"agree": 112, "disagree": 0, "too_close_to_tell": 24}, "mean_difference": -0.159, "mean_absolute_difference_as_percent_of_the_mean_size": 14.7, "mean_absolute_difference_in_changes_between_members_as_percent_of_their_mean_size": 15.0}}}, {"quantity": "segregation energy of the lowest state, in eV (negative where it's bound)", "methods_and_checks": ["r²SCAN forms and saddles in the DFT code, from a learned potential's search, with the other methods as single points on those structures, scaled to their own lattices. They're at 0 K, with one defect in a small periodic cell. Each activation energy counts from the lowest state in its own cell, so a boundary that binds the mover can have a higher one than the crystal and still carry more. H, B, C, N and O were made to travel only as interstitials. This sort missed its lab check, of activation energies in metals. Differences between guests in one metal were off by 0.41 eV, or 148% of their measured size. Differences between metals' self-diffusion were off by 0.50 eV, or 54% of their measured size. Most guests' measurements are of the triple product, which includes segregation, and were compared with the route's top over the guest in the perfect crystal. The median of three of our higher-energy boundaries stood for a polycrystal. Each was taken in its easiest direction, though a real polycrystal needs the harder ones too."], "members": [{"member": "Σ3 (111)[1-10] symmetric tilt boundary", "r²SCAN": -0.02, "PBEsol": -0.02, "RPBE": -0.01}, {"member": "Σ11 (113)[1-10] symmetric tilt boundary", "r²SCAN": -0.07, "PBEsol": -0.09, "RPBE": -0.06}, {"member": "Σ3 (112)[1-10] symmetric tilt boundary", "r²SCAN": -0.16, "PBEsol": -0.15, "RPBE": -0.16}, {"member": "Σ9 (114)[1-10] symmetric tilt boundary", "r²SCAN": -0.11, "PBEsol": -0.13, "RPBE": -0.11}, {"member": "Σ9 (111)/(-1-15)[1-10] asymmetric tilt boundary", "r²SCAN": -0.21, "PBEsol": -0.21, "RPBE": -0.21}, {"member": "Σ27 (115)[1-10] symmetric tilt boundary", "r²SCAN": -0.13, "PBEsol": -0.12, "RPBE": -0.1}, {"member": "Σ11 (332)[1-10] symmetric tilt boundary", "r²SCAN": -0.21, "PBEsol": -0.21, "RPBE": -0.21}, {"member": "Σ5 (001) twist boundary", "note": "For Si in place of Cu, with one Cu vacancy, at the boundary: at its highest point in either direction the two sides have sheared by 0.4 Å, which one defect couldn't do to a wide boundary, so that barrier may depend on the cell's width. For Si as an interstitial, or on a site beside an interstitial Cu atom, at the boundary: its highest hop along [310] moves 5 atoms at once, by 9.6 Å in all, in a cell only 8.0 Å wide, so its barrier may depend on that width.", "r²SCAN": -0.14, "PBEsol": -0.15, "RPBE": -0.14}, {"member": "Σ13 (320)[001] symmetric tilt boundary", "r²SCAN": -0.31, "PBEsol": -0.31, "RPBE": -0.31}, {"member": "Σ9 (221)[1-10] symmetric tilt boundary", "r²SCAN": -0.22, "PBEsol": -0.23, "RPBE": -0.2}, {"member": "Σ19 (331)[1-10] symmetric tilt boundary", "r²SCAN": -0.21, "PBEsol": -0.21, "RPBE": -0.19}, {"member": "Σ13 (431)[-111] symmetric tilt boundary", "r²SCAN": -0.36, "PBEsol": -0.36, "RPBE": -0.36}, {"member": "Σ13 (510)[001] symmetric tilt boundary", "r²SCAN": -0.34, "PBEsol": -0.33, "RPBE": -0.31}, {"member": "Σ7 (321)[-111] symmetric tilt boundary", "r²SCAN": -0.39, "PBEsol": -0.39, "RPBE": -0.38}, {"member": "Σ5 (310)[001] symmetric tilt boundary", "r²SCAN": -0.35, "PBEsol": -0.34, "RPBE": -0.31}, {"member": "Σ17 (410)[001] symmetric tilt boundary", "r²SCAN": -0.33, "PBEsol": -0.33, "RPBE": -0.31}, {"member": "Σ5 (210)[001] symmetric tilt boundary", "r²SCAN": -0.38, "PBEsol": -0.38, "RPBE": -0.35}], "agreement": {"margin": 0.05, "all methods": {"on_each_member's_sign": {"agree": 16, "disagree": 0, "too_close_to_tell": 1}, "on_each_pair's_order": {"agree": 97, "disagree": 0, "too_close_to_tell": 39}}, "PBEsol against r²SCAN": {"on_each_member's_sign": {"agree": 16, "disagree": 0, "too_close_to_tell": 1}, "on_each_pair's_order": {"agree": 100, "disagree": 0, "too_close_to_tell": 36}, "mean_difference": -0.00118, "mean_absolute_difference_as_percent_of_the_mean_size": 2.5, "mean_absolute_difference_in_changes_between_members_as_percent_of_their_mean_size": 7.2}, "RPBE against r²SCAN": {"on_each_member's_sign": {"agree": 16, "disagree": 0, "too_close_to_tell": 1}, "on_each_pair's_order": {"agree": 97, "disagree": 0, "too_close_to_tell": 39}, "mean_difference": 0.0129, "mean_absolute_difference_as_percent_of_the_mean_size": 5.6, "mean_absolute_difference_in_changes_between_members_as_percent_of_their_mean_size": 11.2}}}, {"quantity": "activation energy in the easiest direction less the perfect crystal's, in eV", "methods_and_checks": ["r²SCAN forms and saddles in the DFT code, from a learned potential's search, with the other methods as single points on those structures, scaled to their own lattices. They're at 0 K, with one defect in a small periodic cell. Each activation energy counts from the lowest state in its own cell, so a boundary that binds the mover can have a higher one than the crystal and still carry more. H, B, C, N and O were made to travel only as interstitials. This sort missed its lab check, of activation energies in metals. Differences between guests in one metal were off by 0.41 eV, or 148% of their measured size. Differences between metals' self-diffusion were off by 0.50 eV, or 54% of their measured size. Most guests' measurements are of the triple product, which includes segregation, and were compared with the route's top over the guest in the perfect crystal. The median of three of our higher-energy boundaries stood for a polycrystal. Each was taken in its easiest direction, though a real polycrystal needs the harder ones too."], "members": [{"member": "Σ3 (111)[1-10] symmetric tilt boundary", "r²SCAN": -0.02, "PBEsol": 0.01, "RPBE": -0.03}, {"member": "Σ11 (113)[1-10] symmetric tilt boundary", "r²SCAN": -0.5, "PBEsol": -0.46, "RPBE": -0.41}, {"member": "Σ3 (112)[1-10] symmetric tilt boundary", "r²SCAN": -0.54, "PBEsol": -0.52, "RPBE": -0.44}, {"member": "Σ9 (114)[1-10] symmetric tilt boundary", "r²SCAN": -0.47, "PBEsol": -0.43, "RPBE": -0.42}, {"member": "Σ9 (111)/(-1-15)[1-10] asymmetric tilt boundary", "r²SCAN": -0.58, "PBEsol": -0.6, "RPBE": -0.54}, {"member": "Σ27 (115)[1-10] symmetric tilt boundary", "r²SCAN": -0.51, "PBEsol": -0.47, "RPBE": -0.43}, {"member": "Σ11 (332)[1-10] symmetric tilt boundary", "r²SCAN": -0.79, "PBEsol": -0.82, "RPBE": -0.7}, {"member": "Σ5 (001) twist boundary", "note": "For Si in place of Cu, with one Cu vacancy, at the boundary: at its highest point in either direction the two sides have sheared by 0.4 Å, which one defect couldn't do to a wide boundary, so that barrier may depend on the cell's width. For Si as an interstitial, or on a site beside an interstitial Cu atom, at the boundary: its highest hop along [310] moves 5 atoms at once, by 9.6 Å in all, in a cell only 8.0 Å wide, so its barrier may depend on that width.", "r²SCAN": -0.95, "PBEsol": -0.96, "RPBE": -0.81}, {"member": "Σ13 (320)[001] symmetric tilt boundary", "r²SCAN": -0.94, "PBEsol": -1.01, "RPBE": -0.82}, {"member": "Σ9 (221)[1-10] symmetric tilt boundary", "r²SCAN": -0.68, "PBEsol": -0.73, "RPBE": -0.62}, {"member": "Σ19 (331)[1-10] symmetric tilt boundary", "r²SCAN": -0.86, "PBEsol": -0.91, "RPBE": -0.8}, {"member": "Σ13 (431)[-111] symmetric tilt boundary", "r²SCAN": -0.56, "PBEsol": -0.52, "RPBE": -0.45}, {"member": "Σ13 (510)[001] symmetric tilt boundary", "r²SCAN": -1.29, "PBEsol": -1.36, "RPBE": -1.12}, {"member": "Σ7 (321)[-111] symmetric tilt boundary", "r²SCAN": -0.51, "PBEsol": -0.53, "RPBE": -0.39}, {"member": "Σ5 (310)[001] symmetric tilt boundary", "r²SCAN": -1.14, "PBEsol": -1.22, "RPBE": -0.99}, {"member": "Σ17 (410)[001] symmetric tilt boundary", "r²SCAN": -1.27, "PBEsol": -1.34, "RPBE": -1.1}, {"member": "Σ5 (210)[001] symmetric tilt boundary", "r²SCAN": -0.95, "PBEsol": -1.02, "RPBE": -0.82}], "agreement": {"margin": 0.05, "all methods": {"on_each_member's_sign": {"agree": 16, "disagree": 0, "too_close_to_tell": 1}, "on_each_pair's_order": {"agree": 112, "disagree": 0, "too_close_to_tell": 24}}, "PBEsol against r²SCAN": {"on_each_member's_sign": {"agree": 16, "disagree": 0, "too_close_to_tell": 1}, "on_each_pair's_order": {"agree": 117, "disagree": 0, "too_close_to_tell": 19}, "mean_difference": -0.0194, "mean_absolute_difference_as_percent_of_the_mean_size": 6.0, "mean_absolute_difference_in_changes_between_members_as_percent_of_their_mean_size": 14.2}, "RPBE against r²SCAN": {"on_each_member's_sign": {"agree": 16, "disagree": 0, "too_close_to_tell": 1}, "on_each_pair's_order": {"agree": 112, "disagree": 0, "too_close_to_tell": 24}, "mean_difference": 0.0982, "mean_absolute_difference_as_percent_of_the_mean_size": 13.5, "mean_absolute_difference_in_changes_between_members_as_percent_of_their_mean_size": 15.0}}}, {"quantity": "activation energy of that mover's dilute flux in the easiest direction less the perfect crystal's, in eV (with the segregation energy counted)", "methods_and_checks": ["r²SCAN forms and saddles in the DFT code, from a learned potential's search, with the other methods as single points on those structures, scaled to their own lattices. They're at 0 K, with one defect in a small periodic cell. Each activation energy counts from the lowest state in its own cell, so a boundary that binds the mover can have a higher one than the crystal and still carry more. H, B, C, N and O were made to travel only as interstitials. This sort missed its lab check, of activation energies in metals. Differences between guests in one metal were off by 0.41 eV, or 148% of their measured size. Differences between metals' self-diffusion were off by 0.50 eV, or 54% of their measured size. Most guests' measurements are of the triple product, which includes segregation, and were compared with the route's top over the guest in the perfect crystal. The median of three of our higher-energy boundaries stood for a polycrystal. Each was taken in its easiest direction, though a real polycrystal needs the harder ones too."], "members": [{"member": "Σ3 (111)[1-10] symmetric tilt boundary", "r²SCAN": -0.05, "PBEsol": -0.01, "RPBE": -0.04}, {"member": "Σ11 (113)[1-10] symmetric tilt boundary", "r²SCAN": -0.58, "PBEsol": -0.55, "RPBE": -0.47}, {"member": "Σ3 (112)[1-10] symmetric tilt boundary", "r²SCAN": -0.69, "PBEsol": -0.67, "RPBE": -0.59}, {"member": "Σ9 (114)[1-10] symmetric tilt boundary", "r²SCAN": -0.58, "PBEsol": -0.56, "RPBE": -0.53}, {"member": "Σ9 (111)/(-1-15)[1-10] asymmetric tilt boundary", "r²SCAN": -0.79, "PBEsol": -0.81, "RPBE": -0.75}, {"member": "Σ27 (115)[1-10] symmetric tilt boundary", "r²SCAN": -0.64, "PBEsol": -0.59, "RPBE": -0.53}, {"member": "Σ11 (332)[1-10] symmetric tilt boundary", "r²SCAN": -1.0, "PBEsol": -1.04, "RPBE": -0.92}, {"member": "Σ5 (001) twist boundary", "note": "For Si in place of Cu, with one Cu vacancy, at the boundary: at its highest point in either direction the two sides have sheared by 0.4 Å, which one defect couldn't do to a wide boundary, so that barrier may depend on the cell's width. For Si as an interstitial, or on a site beside an interstitial Cu atom, at the boundary: its highest hop along [310] moves 5 atoms at once, by 9.6 Å in all, in a cell only 8.0 Å wide, so its barrier may depend on that width.", "r²SCAN": -1.09, "PBEsol": -1.11, "RPBE": -0.94}, {"member": "Σ13 (320)[001] symmetric tilt boundary", "r²SCAN": -1.25, "PBEsol": -1.32, "RPBE": -1.13}, {"member": "Σ9 (221)[1-10] symmetric tilt boundary", "r²SCAN": -0.9, "PBEsol": -0.96, "RPBE": -0.82}, {"member": "Σ19 (331)[1-10] symmetric tilt boundary", "r²SCAN": -1.07, "PBEsol": -1.12, "RPBE": -0.99}, {"member": "Σ13 (431)[-111] symmetric tilt boundary", "r²SCAN": -0.91, "PBEsol": -0.88, "RPBE": -0.81}, {"member": "Σ13 (510)[001] symmetric tilt boundary", "r²SCAN": -1.63, "PBEsol": -1.7, "RPBE": -1.43}, {"member": "Σ7 (321)[-111] symmetric tilt boundary", "r²SCAN": -0.9, "PBEsol": -0.92, "RPBE": -0.77}, {"member": "Σ5 (310)[001] symmetric tilt boundary", "r²SCAN": -1.48, "PBEsol": -1.56, "RPBE": -1.3}, {"member": "Σ17 (410)[001] symmetric tilt boundary", "r²SCAN": -1.6, "PBEsol": -1.67, "RPBE": -1.4}, {"member": "Σ5 (210)[001] symmetric tilt boundary", "r²SCAN": -1.33, "PBEsol": -1.4, "RPBE": -1.17}], "agreement": {"margin": 0.05, "all methods": {"on_each_member's_sign": {"agree": 16, "disagree": 0, "too_close_to_tell": 1}, "on_each_pair's_order": {"agree": 124, "disagree": 0, "too_close_to_tell": 12}}, "PBEsol against r²SCAN": {"on_each_member's_sign": {"agree": 16, "disagree": 0, "too_close_to_tell": 1}, "on_each_pair's_order": {"agree": 127, "disagree": 0, "too_close_to_tell": 9}, "mean_difference": -0.0224, "mean_absolute_difference_as_percent_of_the_mean_size": 4.6, "mean_absolute_difference_in_changes_between_members_as_percent_of_their_mean_size": 11.1}, "RPBE against r²SCAN": {"on_each_member's_sign": {"agree": 16, "disagree": 0, "too_close_to_tell": 1}, "on_each_pair's_order": {"agree": 125, "disagree": 0, "too_close_to_tell": 11}, "mean_difference": 0.112, "mean_absolute_difference_as_percent_of_the_mean_size": 11.5, "mean_absolute_difference_in_changes_between_members_as_percent_of_their_mean_size": 13.3}}}]}